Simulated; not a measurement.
{"series": "Competing phases: perovskite SrTiO₃ with n times 1 Sn for Ti, with its cations in a quasi-random order, stress-free", "what_changes": "the share", "about": "These values are gathered from the members' own records, and the series may have further members that aren't given here. A pair of members is compared in the methods that have both. The methods disagree on it if two put it in opposite orders, each by more than any stated margin, and it's otherwise too close to tell if one is within that margin. Signs are counted likewise. A percentage is null where the mean size is within the margin. Agreement between methods doesn't show that they're right.", "quantities": [{"quantity": "its energy over the compounds into which it could split, in meV per formula unit", "methods_and_checks": ["DFT in VASP at 0 K, in small ordered cells, from structures that the learned potential PET-MAD proposed. Each functional has its own relaxations, but for HSE06, which is on the r²SCAN+rVV10 structures. For such cells it has no check against measurements. A doped cell is one arrangement in one shape of cell, either of which can decide the sign of a change."], "members": [{"member": "n = 1 in 8 formula units, Sr₈Ti₇SnO₂₄", "r²SCAN+rVV10": 20.2, "PBEsol": 20.5, "LDA": 22.3, "HSE06": 22.3}, {"member": "n = 2 in 8 formula units, Sr₈Ti₆Sn₂O₂₄", "note": "As the cell repeats, its added Sn atoms form endless rows of sites under 4 Å apart.", "r²SCAN+rVV10": 28.7, "PBEsol": 30.3, "LDA": 31.3, "HSE06": 33.2}, {"member": "n = 3 in 8 formula units, Sr₈Ti₅Sn₃O₂₄", "note": "As the cell repeats, its added Sn atoms form endless sheets of sites under 4 Å apart.", "r²SCAN+rVV10": 32.3, "PBEsol": 36.3, "LDA": 36.7, "HSE06": 38.4}, {"member": "n = 4 in 8 formula units, Sr₈Ti₄Sn₄O₂₄", "note": "As the cell repeats, its added Sn atoms form an endless network of sites under 4 Å apart.", "r²SCAN+rVV10": 40.7, "PBEsol": 47.4, "LDA": 49.4, "HSE06": 45.5}, {"member": "n = 5 in 8 formula units, Sr₈Ti₃Sn₅O₂₄", "note": "As the cell repeats, its remaining Ti atoms form endless sheets of sites under 4 Å apart.", "r²SCAN+rVV10": 30.5, "PBEsol": 35.7, "LDA": 37.1, "HSE06": 35.6}, {"member": "n = 6 in 8 formula units, Sr₈Ti₂Sn₆O₂₄", "note": "As the cell repeats, its remaining Ti atoms form endless rows of sites under 4 Å apart.", "r²SCAN+rVV10": 25.7, "PBEsol": 30.3, "LDA": 32.1, "HSE06": 29.4}, {"member": "n = 7 in 8 formula units, Sr₈TiSn₇O₂₄", "r²SCAN+rVV10": 17.9, "PBEsol": 21.5, "LDA": 21.1, "HSE06": 21.7}], "agreement": {"margin": 1.5, "all methods": {"on_each_member's_sign": {"agree": 7, "disagree": 0}, "on_each_pair's_order": {"agree": 18, "disagree": 0, "too_close_to_tell": 3}}, "PBEsol against r²SCAN+rVV10": {"on_each_member's_sign": {"agree": 7, "disagree": 0}, "on_each_pair's_order": {"agree": 18, "disagree": 0, "too_close_to_tell": 3}, "mean_difference": 3.71, "mean_absolute_difference_as_percent_of_the_mean_size": 13.3, "mean_absolute_difference_in_changes_between_members_as_percent_of_their_mean_size": 28.1}, "LDA against r²SCAN+rVV10": {"on_each_member's_sign": {"agree": 7, "disagree": 0}, "on_each_pair's_order": {"agree": 18, "disagree": 0, "too_close_to_tell": 3}, "mean_difference": 4.86, "mean_absolute_difference_as_percent_of_the_mean_size": 17.3, "mean_absolute_difference_in_changes_between_members_as_percent_of_their_mean_size": 31.8}, "HSE06 against r²SCAN+rVV10": {"on_each_member's_sign": {"agree": 7, "disagree": 0}, "on_each_pair's_order": {"agree": 20, "disagree": 0, "too_close_to_tell": 1}, "mean_difference": 4.3, "mean_absolute_difference_as_percent_of_the_mean_size": 15.4, "mean_absolute_difference_in_changes_between_members_as_percent_of_their_mean_size": 16.2}}}]}